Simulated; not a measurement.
{"series": "Adsorption of the fluoromethanes on bare β-Si₃N₄(0001)", "what_changes": "the number of F", "about": "These values are gathered from the members' own records, and the series may have further members that aren't given here. A pair of members is compared in the methods that have both. The methods disagree on it if two put it in opposite orders, each by more than any stated margin, and it's otherwise too close to tell if one is within that margin. Signs are counted likewise. A percentage is null where the mean size is within the margin. Agreement between methods doesn't show that they're right.", "quantities": [{"quantity": "adsorption energy, in eV", "methods_and_checks": ["Plane-wave PAW DFT, with one adsorbate in a periodic slab's cell. A learned potential proposed the poses, r²SCAN+rVV10 relaxed the best, and the other functionals took its lowest structure, which they relaxed again on metals and left as it was elsewhere, so another form may be lower in them. Each value is for the lowest structure found in which the adsorbate stays whole, counted from the clean slab and the free adsorbate, and is negative for binding. A member that reacted in every start, or in effect in its lowest structure, is missing. Reactions weren't searched for and no barrier was calculated, so a member with no remark on a lower product may be only metastable too. Members can also differ in their cell, as each one's coverage shows, and unlike surfaces in their slab's thickness and in how fully they're ended."], "members": [{"member": "CH4", "note": "0.7 per nm²; C partly bonded to the surface's Si at 2.33 Å; counted from a metastable form of the clean slab; the search also met a lower product of a reaction, at -1.89 eV in r²SCAN+rVV10; its class is unchecked against measurements", "r²SCAN+rVV10": -0.4, "rev-vdW-DF2": -0.29, "RPBE-D3": -0.25, "HSE06-D3": -0.45, "ωB97M-V": -0.41}, {"member": "CHF3", "note": "0.7 per nm²; F bonded to the surface's Si at 1.80 Å; counted from a metastable form of the clean slab; the search also met a lower product of a reaction, at -5.42 eV in r²SCAN+rVV10; its class is unchecked against measurements", "r²SCAN+rVV10": -0.95, "rev-vdW-DF2": -0.73, "RPBE-D3": -0.56, "HSE06-D3": -0.77, "ωB97M-V": -0.94}, {"member": "CF4", "note": "0.7 per nm²; F bonded to the surface's Si at 1.96 Å; counted from a metastable form of the clean slab; the search also met a lower product of a reaction, at -5.69 eV in r²SCAN+rVV10; its class is unchecked against measurements", "r²SCAN+rVV10": -0.42, "rev-vdW-DF2": -0.23, "RPBE-D3": -0.06, "HSE06-D3": -0.27, "ωB97M-V": -0.42}], "agreement": {"margin": 0.05, "all methods": {"on_each_member's_sign": {"agree": 3, "disagree": 0}, "on_each_pair's_order": {"agree": 2, "disagree": 0, "too_close_to_tell": 1}}, "rev-vdW-DF2 against r²SCAN+rVV10": {"on_each_member's_sign": {"agree": 3, "disagree": 0}, "on_each_pair's_order": {"agree": 2, "disagree": 0, "too_close_to_tell": 1}, "mean_difference": 0.173, "mean_absolute_difference_as_percent_of_the_mean_size": 29.4, "mean_absolute_difference_in_changes_between_members_as_percent_of_their_mean_size": 20.0}, "RPBE-D3 against r²SCAN+rVV10": {"on_each_member's_sign": {"agree": 3, "disagree": 0}, "on_each_pair's_order": {"agree": 2, "disagree": 0, "too_close_to_tell": 1}, "mean_difference": 0.3, "mean_absolute_difference_as_percent_of_the_mean_size": 50.8, "mean_absolute_difference_in_changes_between_members_as_percent_of_their_mean_size": 43.6}, "HSE06-D3 against r²SCAN+rVV10": {"on_each_member's_sign": {"agree": 3, "disagree": 0}, "on_each_pair's_order": {"agree": 2, "disagree": 0, "too_close_to_tell": 1}, "mean_difference": 0.0933, "mean_absolute_difference_as_percent_of_the_mean_size": 21.5, "mean_absolute_difference_in_changes_between_members_as_percent_of_their_mean_size": 41.8}, "ωB97M-V against r²SCAN+rVV10": {"on_each_member's_sign": {"agree": 3, "disagree": 0}, "on_each_pair's_order": {"agree": 2, "disagree": 0, "too_close_to_tell": 1}, "mean_difference": 0.0, "mean_absolute_difference_as_percent_of_the_mean_size": 1.1, "mean_absolute_difference_in_changes_between_members_as_percent_of_their_mean_size": 3.6}}}]}